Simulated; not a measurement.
{"formula": "FrCuO", "space_group": "Cmcm", "property": "band gap", "method": {"name": "HSE06, without phonons or spin–orbit coupling, but for the values that name the coupling", "program": "dft", "known_error": "In our tests on 80 compounds of Cu or Ag, HSE06 missed the measured gap by 0.35 eV on average, and was usually too narrow."}, "notes": ["HSE06's band edges were sought on its k-mesh, at points where the ground state's bands lie at or near their edges, and where its own levels pointed to a narrower gap. So a place that symmetry doesn't fix is usually taken from those bands, and is only rough.", "The change that spin–orbit coupling makes to the gap is from HSE06 made self-consistent with it.", "Coordinates of k are in the reciprocal axes of the conventional cell.", "The remaining notes are on the crystal's structure and ground state.", "Nearly all the compounds of Fr from which the hull is built are copies of like elements' compounds, so a missing competing phase is likelier than usual."], "values": {"band_gap_eV": 1.92, "gap_type": "indirect, but nearly direct", "valence_top_at": "Γ", "conduction_bottom_at": "near k = (0, 0.23, 0)", "least_direct_gap_eV": 1.94, "least_direct_gap_at": "near k = (0, 0.23, 0)", "band_gap_with_spin_orbit_eV": 1.91, "least_direct_gap_with_spin_orbit_eV": 1.94}, "structure": {"cell": {"a": 6.145, "b": 10.33, "c": 4.941}, "sites": [["Fr", "4c", 0, 0.3207, 0.25], ["Cu", "4a", 0, 0, 0], ["O", "4c", 0, 0.8715, 0.25]], "relaxed_in": "r²SCAN+rVV10", "starting_structure": "a guess, made by putting other elements into another crystal's structure, with its cell estimated from like compounds, by learned potentials and a fit to DFT's volumes"}, "ground_state": {"method": "r²SCAN+rVV10", "program": "dft", "energy_above_hull_meV_per_atom": 0, "band_gap_eV": 0.97, "band_gap_with_spin_orbit_eV": 0.98, "magnetic_order": "none"}, "notes_on_the_results": {"notes": ["At their nearest, the two edges' k-points lie 0.14 Å⁻¹ apart."]}, "run_times": {"this_property": ["HSE06 single point with band energies, 2 runs (6 atoms): 9 s (90 k-points, bands at 4 k-points) and 13 s (36 k-points, bands at 1 k-point) on 16 vCPUs.", "HSE06+SOC single point with band energies (6 atoms, 36 k-points, bands at 1 k-point): 5.2 min on 32 vCPUs (Intel Xeon).", "Together these used 2.9 vCPU-hours."]}}